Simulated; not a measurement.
{"material": "C2/c CaGa₄O₇(100) on Pna2₁ CdP₂(010)", "family": "junctions of semiconductors and insulators", "design": {"substrate": "CdP2", "film": "CaGa4O7", "fit": 1}, "method": "One abrupt interface between two stoichiometric slabs in vacuum, at 0 K, with the film strained to the substrate. Each crystal was relaxed beforehand in r²SCAN+rVV10 in VASP. The learned potential PET-MAD ranked its faces and endings, and with D3 chose the arrangement, and but for a ferromagnet set the film's thinning and inner displacements and each slab's far face, which DFT holds as they are. r²SCAN+rVV10 in our DFT code (PAW, 480 eV, dipole correction) relaxed up to 6 Å on each side of the interface, and the same atoms of each slab alone, for up to three pairs of endings. The values are those of the pair with the highest work of separation less what its two cuts cost in the potential. Band edges are those of the unstrained bulk crystals in HSE06, plus any spin–orbit shift from r²SCAN in VASP, lined up by the atoms' potentials in each slab's middle, and followed to the interface along any field there.", "check_against_measurements": {"summary": "The valence offsets were compared with published measurements on 103 pairs, whatever face was measured, and the conduction offsets on 40, many of them derived from measured gaps. They were 0.91 and 0.93 eV off (root mean square). Half of the valence offsets were within 0.38 eV, but 19 missed by over 1 eV, and the worst by 3.9 eV. Sorted afterwards, those with a face that is said to be made neutral by a partly filled plane, or with a warning of a field, did no better than predicting no change, and those with a gap of over 6 eV were about 1.2 eV off. The work and the dipole are unchecked. About a fifth of the library was added after this comparison: most of its magnets, ordered alloys and semimetals, every crystal of over 24 atoms, and those with Pr, Nd or a noble gas.", "properties": {"valence offset": {"bar": "missed, with a mean error in a change of 0.92 eV, against a bar of 0.35 and 1.76 for predicting no change", "least_change_taken_as_resolved": "0.95 eV"}, "conduction offset": {"bar": "missed, with a mean error in a change of 0.70 eV, against a bar of 0.35 and 1.42 for predicting no change", "least_change_taken_as_resolved": "0.95 eV"}}}, "warnings": ["Nothing tests whether the two crystals would react, or whether this interface could be grown. Other faces, endings or oxygen contents can give very different values."], "caution": "Some of these results are doubtful; see the notes after them.", "substrate": {"formula": "CdP2", "space_group": "Pna2_1", "lattice_lengths_A": [9.919, 5.402, 5.17], "face": "(010)", "cells_in_the_ending": 1, "outer_planes_before_relaxing": "Cd, P at 0.9 Å, P at 1.8 Å, CdP at 2.6 Å", "hse06_gap_eV": 2.12, "spin_orbit_coupling_included": true, "bare_ionisation_energy_eV": 4.51, "bare_electron_affinity_eV": 2.39}, "film": {"formula": "CaGa4O7", "space_group": "C2/c", "lattice_lengths_A": [13.099, 9.117, 5.619], "face": "(100)", "cells_in_the_ending": 1, "outer_planes_before_relaxing": "O₂, Ga₂ at 0.4 Å, Ga₂O₄ at 1.0 Å, Ca₂O₂ at 2.4 Å", "hse06_gap_eV": 4.48, "spin_orbit_coupling_included": true, "bare_ionisation_energy_eV": 8.53, "bare_electron_affinity_eV": 4.05}, "fit": "2 cells of CaGa₄O₇(100) on 2 of CdP₂(010), with [011] along [001], in 102.6 Å² and 228 atoms; the film is strained by +4.7% and −4.3% in the plane and −0.1% along its normal", "values": {"valence_offset_eV": -2.65, "conduction_offset_eV": -0.29, "work_of_separation_J_per_m2": 1.02, "shortest_distance_across_A": 1.67, "interface_dipole_eV": 1.37, "alignment": "staggered (type II), with the lower conduction edge in CaGa₄O₇ and the higher valence edge in CdP₂"}, "standard_errors": {}, "definitions": {"valence_offset_eV": "The film's valence edge less the substrate's.", "conduction_offset_eV": "The film's conduction edge less the substrate's.", "work_of_separation_J_per_m2": "The energy to part the interface into two relaxed slabs, with the film still strained.", "shortest_distance_across_A": "The shortest distance between an atom of the substrate and one of the film.", "interface_dipole_eV": "How far joining raises the film's levels against the substrate's, from where a common vacuum level puts them."}, "search": ["the learned potential PET-MAD, with D3's dispersion, relaxed 96 placings of 3 pairs of endings, and has a work of separation of 1.10 J/m² for this one", "CdP₂ ends, before relaxing and in one cell of its face, in Cd, P at 0.9 Å, P at 1.8 Å, CdP at 2.6 Å", "CaGa₄O₇ ends, before relaxing and in one cell of its face, in O₂, Ga₂ at 0.4 Å, Ga₂O₄ at 1.0 Å, Ca₂O₂ at 2.4 Å"], "other_endings": ["in the same DFT with CaGa₄O₇ ending in CaO, Ga₂O₄ at 1.5 Å, Ga₂ at 2.0 Å, O₂ at 2.4 Å, which ranks 0.34 J/m² behind: valence offset −3.49 eV, conduction offset −1.12 eV, dipole −0.70 eV and work of separation 0.60 J/m²", "in the same DFT with CaGa₄O₇ ending in Ca₂O₂, Ga₂O₄ at 1.5 Å, Ga₂ at 2.0 Å, O₂ at 2.4 Å, which ranks 0.54 J/m² behind: valence offset −3.08 eV, conduction offset −0.71 eV, dipole −1.31 eV and work of separation 0.55 J/m²"], "bonding": "shortest distance across 1.67 Å (O–P, the film's atom first); contacts within 1.17 times their covalent radii and 0.7 Å of both atoms' shortest: O–P 1.0 per nm² at 1.67 Å, O–Cd 2.9 per nm² at 2.18–2.41 Å, Ga–P 1.9 per nm² at 2.29–2.55 Å, Ga–Cd 1.0 per nm² at 2.69 Å", "structure": {"cell_A": [[-10.34, 0.0, 0.0], [-5.17, -9.919, 0.0], [0.0, 0.0, 51.2]], "symbols": "Cd P P P Cd P P Cd P P Cd P P Cd P P Cd P P Cd P P Cd P P Cd P P Cd P P Cd P P Cd P P Cd P P P Cd Cd P P P Cd P P Cd P P Cd P P Cd P P Cd P P Cd P P Cd P P Cd P P Cd P P Cd P P Cd P P Cd P P P Cd O O Ga Ga Ga Ga O O O O Ca Ca O O O O O O Ga Ga Ga Ga O O O O Ga Ga Ga Ga O O O O Ca Ca O O O O O O Ga Ga Ga Ga O O O O Ga Ga Ga Ga O O O O Ca Ca O O O O O O Ga Ga Ga Ga O O O O Ga Ga Ga Ga O O O O Ca Ca O O O O O O Ga Ga Ga Ga O O O O Ga Ga Ga Ga O O O O Ca Ca O O O O O O Ga Ga Ga Ga O O O O Ga Ga Ga Ga O O O O Ca Ca O O O O O O Ga Ga Ga Ga O O", "substrate_atoms": 84, "positions_from_the_learned_potential_A": [[-10.47, -8.71, 6.82], [-7.18, -0.33, 7.24], [-8.48, -8.75, 8.3], [-5.92, -1.35, 8.7], [-7.95, -6.57, 9.47], [-4.47, -0.0, 9.74], [-9.67, -4.74, 9.86], [-7.7, -1.55, 10.57], [-5.92, -6.11, 10.91], [-8.57, -3.76, 11.47], [-10.35, -8.41, 11.72], [-7.0, -4.99, 12.43], [-6.98, -0.06, 12.64], [-10.34, -3.44, 13.33], [-8.55, -8.73, 13.55], [-5.96, -1.19, 14.19], [-7.75, -6.48, 14.41], [-9.57, -9.86, 15.1], [-9.57, -4.9, 15.34], [-7.75, -1.52, 16.03], [-5.96, -6.15, 16.25], [-8.55, -3.77, 16.89], [-10.34, -8.4, 17.11], [-6.98, -5.02, 17.8], [-6.98, -0.06, 18.05], [-10.34, -3.44, 18.73], [-8.55, -8.73, 18.95], [-5.96, -1.19, 19.59], [-7.75, -6.48, 19.81], [-9.56, -9.83, 20.51], [-9.5, -4.85, 20.72], [-7.78, -1.56, 21.35], [-5.96, -6.14, 21.6], [-8.38, -3.85, 22.31], [-10.19, -8.24, 22.57], [-7.07, -5.35, 23.28], [-12.2, -9.73, 23.1], [-10.46, -3.38, 23.66], [-8.54, -8.85, 24.67], [-6.04, -1.48, 24.01], [-4.38, -0.77, 25.24], [-7.73, -2.2, 25.9], [-5.3, -8.71, 6.82], [-2.01, -0.33, 7.24], [-13.65, -8.75, 8.3], [-0.75, -1.35, 8.7], [-13.12, -6.57, 9.47], [-9.64, -0.0, 9.74], [-4.5, -4.74, 9.86], [-2.53, -1.55, 10.57], [-11.09, -6.11, 10.91], [-3.4, -3.76, 11.47], [-5.18, -8.41, 11.72], [-12.17, -4.99, 12.43], [-1.81, -0.06, 12.64], [-5.17, -3.44, 13.33], [-13.72, -8.73, 13.55], [-0.79, -1.19, 14.19], [-12.92, -6.48, 14.41], [-14.74, -9.86, 15.1], [-4.4, -4.9, 15.34], [-2.58, -1.52, 16.03], [-11.13, -6.15, 16.25], [-3.38, -3.77, 16.89], [-5.17, -8.4, 17.11], [-12.15, -5.02, 17.8], [-1.81, -0.06, 18.05], [-5.17, -3.44, 18.73], [-13.72, -8.73, 18.95], [-0.79, -1.19, 19.59], [-12.92, -6.48, 19.81], [-14.75, -9.87, 20.49], [-4.37, -4.86, 20.76], [-2.65, -1.53, 21.47], [-11.08, -6.1, 21.61], [-3.35, -3.83, 22.38], [-5.06, -8.29, 22.47], [-12.17, -5.21, 23.27], [-7.0, -9.77, 23.33], [-5.07, -4.05, 24.33], [-13.61, -8.5, 24.29], [-0.74, -1.16, 24.63], [-9.26, -0.23, 25.39], [-2.66, -2.57, 25.79], [-10.07, -1.29, 44.38], [-2.29, -3.15, 44.02], [-6.94, -1.87, 43.43], [-4.1, -0.25, 43.48], [-14.58, -9.75, 43.58], [-1.19, -1.82, 43.5], [-7.49, -3.58, 43.32], [-5.13, -1.72, 43.44], [-10.18, -5.2, 43.34], [-2.37, -0.33, 43.29], [-6.72, -8.42, 42.15], [-9.19, -3.94, 41.65], [-15.1, -9.49, 41.76], [-10.75, -2.31, 41.83], [-3.23, -2.11, 40.53], [-8.26, -2.11, 40.61], [-8.54, -8.87, 40.59], [-8.3, -5.74, 40.5], [-1.52, -2.7, 40.4], [-9.54, -0.81, 40.5], [-3.97, -0.56, 39.93], [-6.58, -2.3, 39.91], [-0.68, -1.21, 39.49], [-11.31, -4.27, 39.5], [-4.09, -0.48, 38.06], [-6.37, -2.39, 38.04], [-0.79, -1.01, 37.62], [-11.07, -4.3, 37.64], [-8.51, -8.93, 37.15], [-8.24, -5.86, 37.13], [-11.7, -2.66, 37.02], [-9.4, -0.81, 37.05], [-6.77, -9.4, 37.02], [-9.34, -4.43, 37.07], [-8.93, -2.62, 35.69], [-3.08, -3.04, 35.53], [-6.92, -3.89, 35.6], [-5.08, -1.77, 35.62], [-7.82, -1.23, 34.19], [-2.66, -1.23, 34.15], [-10.64, -3.0, 34.19], [-5.19, -9.81, 34.16], [-6.08, -1.69, 34.07], [-8.93, -9.72, 34.09], [-11.21, -4.65, 33.6], [-0.93, -1.36, 33.58], [-7.91, -5.18, 33.16], [-8.21, -8.23, 33.18], [-11.23, -4.42, 31.75], [-10.96, -1.42, 31.71], [-7.95, -5.08, 31.28], [-7.89, -8.31, 31.33], [-10.45, -2.99, 30.84], [-15.35, -9.85, 30.84], [-5.9, -1.73, 30.69], [-8.76, -9.83, 30.83], [-8.75, -3.58, 30.6], [-6.16, -8.45, 30.76], [-3.08, -1.67, 29.49], [-7.53, -2.23, 29.21], [-11.35, -2.81, 29.21], [-9.43, -0.84, 29.44], [-1.85, -0.42, 27.81], [-9.6, -5.42, 27.75], [-4.76, -2.25, 27.98], [-6.99, -3.94, 27.35], [-10.49, -1.09, 27.98], [-10.72, -3.96, 27.85], [-7.82, -8.79, 27.13], [-7.88, -5.5, 27.36], [-14.78, -9.52, 26.87], [-9.68, -2.55, 27.14], [-12.65, -6.25, 44.38], [-4.88, -8.11, 44.02], [-9.53, -6.83, 43.43], [-6.69, -5.21, 43.48], [-11.99, -4.79, 43.58], [-3.78, -6.78, 43.5], [-10.07, -8.54, 43.32], [-7.71, -6.68, 43.44], [-7.59, -0.24, 43.34], [-4.95, -5.29, 43.29], [-4.13, -3.46, 42.15], [-11.77, -8.9, 41.65], [-12.51, -4.53, 41.76], [-13.34, -7.27, 41.83], [-5.82, -7.07, 40.53], [-10.84, -7.07, 40.61], [-5.95, -3.91, 40.59], [-5.72, -0.78, 40.5], [-4.11, -7.66, 40.4], [-12.13, -5.77, 40.5], [-6.55, -5.52, 39.93], [-9.16, -7.26, 39.91], [-3.26, -6.17, 39.49], [-13.9, -9.23, 39.5], [-6.67, -5.44, 38.06], [-8.96, -7.35, 38.04], [-3.38, -5.97, 37.62], [-13.65, -9.26, 37.64], [-5.92, -3.97, 37.15], [-5.65, -0.91, 37.13], [-14.28, -7.62, 37.02], [-11.98, -5.77, 37.05], [-4.18, -4.44, 37.02], [-11.93, -9.39, 37.07], [-11.51, -7.58, 35.69], [-5.66, -8.0, 35.53], [-9.5, -8.85, 35.6], [-7.67, -6.73, 35.62], [-10.41, -6.19, 34.19], [-5.24, -6.19, 34.15], [-13.23, -7.96, 34.19], [-2.61, -4.85, 34.16], [-8.66, -6.65, 34.07], [-6.35, -4.76, 34.09], [-13.8, -9.61, 33.6], [-3.52, -6.32, 33.58], [-5.33, -0.22, 33.16], [-5.63, -3.27, 33.18], [-13.81, -9.43, 31.77], [-13.54, -6.39, 31.69], [-5.35, -0.09, 31.31], [-5.29, -3.36, 31.34], [-13.04, -8.0, 30.88], [-12.78, -4.9, 30.82], [-8.47, -6.71, 30.58], [-6.22, -4.8, 30.67], [-11.32, -8.49, 30.65], [-3.54, -3.47, 30.84], [-5.55, -6.67, 29.41], [-10.32, -7.17, 29.08], [-14.03, -8.04, 29.33], [-12.04, -5.58, 29.3], [-4.4, -5.33, 27.93], [-7.04, -0.45, 27.74], [-7.12, -7.12, 27.58], [-9.45, -9.01, 27.98], [-12.99, -5.77, 27.69], [-13.24, -8.81, 27.85], [-5.06, -3.87, 26.98], [-5.24, -0.53, 27.36], [-12.2, -4.3, 26.8], [-12.29, -7.4, 27.23]], "relaxed_positions_A": [[-10.47, -8.71, 6.82], [-7.18, -0.33, 7.24], [-8.48, -8.75, 8.3], [-5.92, -1.35, 8.7], [-7.95, -6.57, 9.47], [-4.47, -0.0, 9.74], [-9.67, -4.74, 9.86], [-7.7, -1.55, 10.57], [-5.92, -6.11, 10.91], [-8.57, -3.76, 11.47], [-10.35, -8.41, 11.72], [-7.0, -4.99, 12.43], [-6.98, -0.06, 12.64], [-10.34, -3.44, 13.33], [-8.55, -8.73, 13.55], [-5.96, -1.19, 14.19], [-7.75, -6.48, 14.41], [-9.57, -9.86, 15.1], [-9.57, -4.9, 15.34], [-7.75, -1.52, 16.03], [-5.96, -6.15, 16.25], [-8.55, -3.77, 16.89], [-10.34, -8.4, 17.11], [-6.98, -5.02, 17.8], [-6.98, -0.06, 18.05], [-10.34, -3.44, 18.73], [-8.55, -8.73, 18.95], [-5.96, -1.19, 19.59], [-7.75, -6.48, 19.81], [-9.56, -9.85, 20.52], [-9.48, -4.83, 20.76], [-7.77, -1.57, 21.35], [-5.93, -6.16, 21.6], [-8.36, -3.85, 22.35], [-10.2, -8.27, 22.54], [-7.06, -5.39, 23.28], [-12.21, -9.73, 23.13], [-10.45, -3.42, 23.69], [-8.55, -8.86, 24.71], [-6.0, -1.49, 23.99], [-4.39, -0.77, 25.28], [-7.71, -2.19, 25.84], [-5.3, -8.71, 6.82], [-2.01, -0.33, 7.24], [-13.65, -8.75, 8.3], [-0.75, -1.35, 8.7], [-13.12, -6.57, 9.47], [-9.64, -0.0, 9.74], [-4.5, -4.74, 9.86], [-2.53, -1.55, 10.57], [-11.09, -6.11, 10.91], [-3.4, -3.76, 11.47], [-5.18, -8.41, 11.72], [-12.17, -4.99, 12.43], [-1.81, -0.06, 12.64], [-5.17, -3.44, 13.33], [-13.72, -8.73, 13.55], [-0.79, -1.19, 14.19], [-12.92, -6.48, 14.41], [-14.74, -9.86, 15.1], [-4.4, -4.9, 15.34], [-2.58, -1.52, 16.03], [-11.13, -6.15, 16.25], [-3.38, -3.77, 16.89], [-5.17, -8.4, 17.11], [-12.15, -5.02, 17.8], [-1.81, -0.06, 18.05], [-5.17, -3.44, 18.73], [-13.72, -8.73, 18.95], [-0.79, -1.19, 19.59], [-12.92, -6.48, 19.81], [-14.74, -9.88, 20.5], [-4.36, -4.85, 20.78], [-2.63, -1.54, 21.45], [-11.06, -6.1, 21.61], [-3.33, -3.83, 22.42], [-5.06, -8.33, 22.49], [-12.16, -5.24, 23.29], [-7.01, -9.78, 23.38], [-5.09, -4.12, 24.37], [-13.61, -8.48, 24.34], [-0.76, -1.19, 24.67], [-9.27, -0.22, 25.37], [-2.75, -2.69, 25.7], [-10.09, -1.31, 44.38], [-2.32, -3.17, 44.01], [-6.97, -1.89, 43.42], [-4.13, -0.26, 43.48], [-14.6, -9.77, 43.58], [-1.22, -1.84, 43.5], [-7.51, -3.6, 43.32], [-5.15, -1.73, 43.44], [-10.2, -5.22, 43.34], [-2.39, -0.34, 43.28], [-6.74, -8.44, 42.14], [-9.21, -3.95, 41.64], [-15.12, -9.51, 41.76], [-10.78, -2.32, 41.82], [-3.26, -2.13, 40.52], [-8.28, -2.13, 40.61], [-8.56, -8.88, 40.59], [-8.33, -5.76, 40.5], [-1.54, -2.71, 40.4], [-9.57, -0.83, 40.5], [-3.99, -0.58, 39.93], [-6.6, -2.32, 39.91], [-0.7, -1.23, 39.48], [-11.34, -4.28, 39.5], [-4.11, -0.5, 38.06], [-6.4, -2.41, 38.04], [-0.82, -1.03, 37.62], [-11.09, -4.32, 37.63], [-8.53, -8.95, 37.15], [-8.26, -5.88, 37.13], [-11.72, -2.68, 37.02], [-9.42, -0.83, 37.05], [-6.79, -9.41, 37.02], [-9.37, -4.45, 37.06], [-8.95, -2.63, 35.69], [-3.1, -3.06, 35.53], [-6.94, -3.9, 35.6], [-5.11, -1.79, 35.61], [-7.85, -1.24, 34.19], [-2.68, -1.25, 34.14], [-10.67, -3.02, 34.19], [-5.22, -9.82, 34.16], [-6.1, -1.7, 34.07], [-8.96, -9.73, 34.09], [-11.23, -4.66, 33.6], [-0.96, -1.38, 33.58], [-7.94, -5.2, 33.16], [-8.23, -8.25, 33.17], [-11.26, -4.43, 31.76], [-10.97, -1.43, 31.72], [-7.98, -5.1, 31.27], [-7.91, -8.34, 31.31], [-10.46, -3.0, 30.83], [-15.35, -9.87, 30.83], [-5.97, -1.74, 30.72], [-8.78, -9.88, 30.87], [-8.77, -3.59, 30.6], [-6.16, -8.47, 30.79], [-3.07, -1.69, 29.48], [-7.54, -2.27, 29.17], [-11.4, -2.91, 29.24], [-9.48, -0.93, 29.46], [-1.83, -0.39, 27.88], [-9.61, -5.41, 27.81], [-4.8, -2.28, 28.04], [-7.01, -3.94, 27.35], [-10.48, -1.06, 27.94], [-10.71, -3.94, 27.83], [-7.84, -8.81, 27.16], [-7.88, -5.51, 27.44], [-14.78, -9.53, 26.88], [-9.67, -2.55, 27.16], [-12.67, -6.27, 44.38], [-4.9, -8.13, 44.01], [-9.55, -6.85, 43.42], [-6.71, -5.22, 43.48], [-12.02, -4.81, 43.58], [-3.8, -6.79, 43.5], [-10.1, -8.56, 43.32], [-7.74, -6.69, 43.44], [-7.62, -0.26, 43.34], [-4.97, -5.3, 43.28], [-4.16, -3.48, 42.14], [-11.79, -8.91, 41.64], [-12.54, -4.55, 41.76], [-13.36, -7.28, 41.82], [-5.84, -7.09, 40.52], [-10.86, -7.09, 40.61], [-5.97, -3.92, 40.59], [-5.74, -0.8, 40.5], [-4.13, -7.67, 40.4], [-12.15, -5.79, 40.5], [-6.57, -5.54, 39.93], [-9.19, -7.28, 39.91], [-3.29, -6.19, 39.48], [-13.92, -9.24, 39.5], [-6.7, -5.46, 38.06], [-8.98, -7.37, 38.04], [-3.4, -5.99, 37.62], [-13.68, -9.28, 37.63], [-5.95, -3.99, 37.15], [-5.68, -0.92, 37.13], [-14.31, -7.64, 37.02], [-12.01, -5.79, 37.05], [-4.2, -4.45, 37.02], [-11.95, -9.41, 37.06], [-11.54, -7.59, 35.69], [-5.68, -8.02, 35.53], [-9.53, -8.86, 35.6], [-7.69, -6.75, 35.61], [-10.43, -6.2, 34.19], [-5.27, -6.2, 34.14], [-13.25, -7.98, 34.19], [-2.63, -4.86, 34.16], [-8.69, -6.66, 34.07], [-6.37, -4.77, 34.09], [-13.82, -9.62, 33.6], [-3.54, -6.33, 33.58], [-5.35, -0.24, 33.16], [-5.65, -3.29, 33.17], [-13.82, -9.43, 31.78], [-13.58, -6.4, 31.7], [-5.38, -0.1, 31.3], [-5.32, -3.37, 31.32], [-13.06, -7.99, 30.87], [-12.81, -4.9, 30.83], [-8.49, -6.74, 30.59], [-6.24, -4.82, 30.67], [-11.33, -8.49, 30.67], [-3.57, -3.47, 30.86], [-5.56, -6.71, 29.44], [-10.34, -7.2, 29.06], [-14.07, -8.13, 29.34], [-12.12, -5.72, 29.37], [-4.41, -5.36, 27.99], [-7.05, -0.47, 27.77], [-7.14, -7.13, 27.65], [-9.44, -9.05, 28.06], [-12.99, -5.8, 27.71], [-13.23, -8.84, 27.84], [-5.06, -3.89, 27.04], [-5.24, -0.55, 27.4], [-12.21, -4.33, 26.83], [-12.27, -7.42, 27.27]], "largest_force_eV_per_A": 0.079}, "notes_on_the_results": {"known_limit": "An outer plane is only partly filled on CdP₂(010) (which keeps P of a plane of P₂). Such a face's bare levels may be far from a real surface's, and so may the line-up where the crystals hardly bond. The comparison with measurements didn't count these among its partly filled polar planes. Where a line on other endings gives only their values, their warnings weren't printed. Such an ending may have a field, charge in its bands, next to no gap or rearranged atoms, as about half of those in a test of junctions did.", "warnings": ["The slab of CaGa₄O₇ carries a field, by which its levels are put 0.17 eV lower at the interface than in its middle. The values are less sure for that.", "The interface has rearranged, moving an atom of Cd in CdP₂ by 1.6 Å. The work includes that, and another search could end elsewhere."]}, "run_times": ["structure search with the learned potential PET-MAD and D3 (228 atoms): 1,107 s on 16 vCPUs (AMD EPYC).", "r²SCAN+rVV10 potentials and edges of a bulk crystal in our DFT code, 2 runs (12 to 24 atoms): 7 to 10 s each on 16 vCPUs (AMD EPYC).", "HSE06 band edges of a bulk crystal in our DFT code (12 atoms): 13 s on 16 vCPUs (AMD EPYC).", "HSE06 band edges of a bulk crystal in our DFT code (24 atoms): 11 s on 60 vCPUs (AMD EPYC).", "r²SCAN+rVV10 relaxation of a slab in our DFT code, 7 runs (84 to 228 atoms): 90 to 1,101 s each on 16 vCPUs (AMD EPYC).", "r²SCAN+rVV10 single point of a slab in our DFT code, 7 runs (84 to 228 atoms): 37 to 239 s each on 16 vCPUs (AMD EPYC, Intel Xeon)."]}